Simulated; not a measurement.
{"material": "I-42d CuAlS₂(110) on Pn-3m SiC₂N₄(110)", "family": "junctions of semiconductors and insulators", "design": {"substrate": "SiC2N4", "film": "CuAlS2", "fit": 1}, "method": "One abrupt interface between two stoichiometric slabs in vacuum, at 0 K, with the film strained to the substrate. Indices are on the axes of each space group's standard setting. Each crystal was relaxed beforehand in r²SCAN+rVV10 in VASP. The learned potential PET-MAD ranked its faces and endings, and with D3 chose the arrangement, and but for magnetic metals and some other magnets set the film's thinning and inner displacements and each slab's far face, which DFT holds as they are. r²SCAN+rVV10 in our DFT code (PAW, 480 eV, dipole correction) relaxed up to 6 Å on each side of the interface, and the same atoms of each slab alone, for up to three pairs of endings. The values are those of the pair with the highest work of separation less the cost of its two cuts, which is the potential's less what the bare slabs gain in DFT. Band edges are those of the unstrained bulk crystals in HSE06, plus any spin–orbit shift from r²SCAN in VASP, lined up by the atoms' potentials in each slab's middle, and followed to the interface along any field there.", "check_against_measurements": {"summary": "The valence offsets were compared with published measurements on 103 pairs, whatever face was measured, and the conduction offsets on 40, many of them derived from measured gaps. They were 0.91 and 0.93 eV off (root mean square). Half of the valence offsets were within 0.38 eV, but 19 missed by over 1 eV, and the worst by 3.9 eV. Sorted afterwards, those with a face that is said to be made neutral by a partly filled plane, or with a warning of a field, did no better than predicting no change, and those with a gap of over 6 eV were about 1.2 eV off. The work and the dipole are unchecked. About a fifth of the library was added after this comparison: most of its magnets, ordered alloys and semimetals, every crystal of over 24 atoms, and those with Pr, Nd or a noble gas.", "properties": {"valence offset": {"bar": "missed, with a mean error in a change of 0.92 eV, against a bar of 0.35 and 1.76 for predicting no change", "least_change_taken_as_resolved": "0.95 eV"}, "conduction offset": {"bar": "missed, with a mean error in a change of 0.70 eV, against a bar of 0.35 and 1.42 for predicting no change", "least_change_taken_as_resolved": "0.95 eV"}}}, "known_limit": "Our DFT code often warns that a k-mesh, which is shifted off Γ, lacks the crystal's symmetry. For 107 bulk crystals with that warning, the HSE06 gaps were within 0.1 eV of VASP's. Its effect on the slabs is untested.", "warnings": ["Nothing tests how far the two crystals would react in time, or whether this interface could be grown. Other faces, endings or oxygen contents can give very different values."], "caution": "Some of these results are doubtful; see the notes after them.", "substrate": {"formula": "SiC2N4", "space_group": "Pn-3m", "lattice_lengths_A": [6.639, 6.639, 6.639], "face": "(110)", "cells_in_the_ending": 1, "outer_planes_before_relaxing": "N, C at 1.0 Å, N at 2.0 Å (the cut goes through a plane of N₂, and leaves it partly filled, with N)", "on_the_relaxed_bare_face": "each element's outermost atom lies at a depth of 0.0 Å for N, 0.2 Å for C and 1.0 Å for Si", "hse06_gap_eV": 5.56, "r2scan_rvv10_gap_without_spin_orbit_coupling_eV": 4.79, "spin_orbit_coupling_included": false, "bare_ionisation_energy_eV": 8.07, "bare_electron_affinity_eV": 2.5}, "film": {"formula": "CuAlS2", "space_group": "I-42d", "lattice_lengths_A": [5.277, 5.277, 10.446], "face": "(110)", "cells_in_the_ending": 1, "outer_planes_before_relaxing": "CuAlS₂, CuAlS₂ at 1.9 Å", "on_the_relaxed_bare_face": "each element's outermost atom lies at a depth of 0.0 Å for S, 0.8 Å for Cu and 0.9 Å for Al", "note": "The lattice lengths are the unstrained crystal's, and the bare levels the strained film's.", "hse06_gap_eV": 3.14, "r2scan_rvv10_gap_without_spin_orbit_coupling_eV": 2.24, "spin_orbit_coupling_included": true, "bare_ionisation_energy_eV": 6.5, "bare_electron_affinity_eV": 3.36}, "fit": "3 cells of CuAlS₂(110) on 2 of SiC₂N₄(110), with [1-11] along [001], in 124.7 Å² and 232 atoms; the film is strained by +3.8% and +2.7% in the plane and −2.6% along its normal", "values": {"valence_offset_eV": 2.26, "conduction_offset_eV": -0.16, "work_of_separation_J_per_m2": 0.58, "shortest_distance_across_A": 1.78, "interface_dipole_eV": 0.69, "alignment": "straddling (type I), with the lower conduction edge in CuAlS₂ and the higher valence edge in CuAlS₂"}, "standard_errors": {}, "definitions": {"valence_offset_eV": "The film's valence edge less the substrate's.", "conduction_offset_eV": "The film's conduction edge less the substrate's.", "work_of_separation_J_per_m2": "The energy to part the interface into two relaxed slabs, with the film still strained.", "shortest_distance_across_A": "The shortest distance between an atom of the substrate and one of the film.", "interface_dipole_eV": "How far joining raises the film's levels against the substrate's, from where a common vacuum level puts them."}, "search": ["the learned potential PET-MAD, with D3's dispersion, relaxed 32 placings, and has a work of separation of 0.65 J/m² for this one", "SiC₂N₄ ends, before relaxing and in one cell of its face, in N, C at 1.0 Å, N at 2.0 Å (the cut goes through a plane of N₂, and leaves it partly filled, with N)", "CuAlS₂ ends, before relaxing and in one cell of its face, in CuAlS₂, CuAlS₂ at 1.9 Å"], "other_endings": [], "bonding": "shortest distance across 1.78 Å (Al–N, the film's atom first); contacts within 1.17 times their covalent radii and 0.7 Å of both atoms' shortest: Al–N 1.6 per nm² at 1.78–1.84 Å, S–Si 0.8 per nm² at 2.17 Å", "structure": {"cell_A": [[6.639, 0.0, 0.0], [0.0, 18.779, 0.0], [0.0, 0.0, 50.4]], "symbols": "N C N Si Si C C N N N N N N C C N N Si Si C C N N N N N N C C N N Si Si C C N N N N N N C C N N Si Si C C N N N N N C N N C N Si Si C C N N N N N N C C N N Si Si C C N N N N N N C C N N Si Si C C N N N N N N C C N N Si Si C C N N N N N C N S Cu Al S S Cu Al S S Cu Al S S Cu Al S S Cu Al S S Cu Al S S Cu Al S S Cu Al S S Cu Al S S Cu Al S S Cu Al S S Cu Al S S Cu Al S S Cu Al S S Cu Al S S Cu Al S S Cu Al S S Cu Al S S Cu Al S S Cu Al S S Cu Al S S Cu Al S S Cu Al S S Cu Al S S Cu Al S S Cu Al S S Cu Al S S Cu Al S S Cu Al S S Cu Al S", "substrate_atoms": 112, "positions_from_the_learned_potential_A": [[1.83, 4.97, 7.02], [1.46, 5.06, 8.14], [1.13, 5.14, 9.36], [6.59, 5.15, 10.47], [3.69, 0.44, 11.0], [4.73, 7.36, 10.6], [5.07, 2.67, 10.36], [3.88, 8.24, 10.84], [5.46, 6.46, 10.38], [4.66, 1.5, 10.25], [5.55, 3.74, 10.43], [2.43, 1.0, 11.9], [0.52, 5.23, 12.06], [1.7, 0.45, 12.72], [1.46, 4.98, 12.78], [0.97, 0.0, 13.53], [2.35, 4.69, 13.53], [0.0, 0.0, 14.9], [3.32, 4.69, 14.9], [4.98, 2.35, 14.9], [4.98, 7.04, 14.9], [4.29, 3.33, 14.9], [5.67, 1.37, 14.9], [4.29, 6.06, 14.9], [5.67, 8.02, 14.9], [2.35, 4.69, 16.26], [0.97, 0.0, 16.26], [1.66, 4.69, 17.24], [1.66, 0.0, 17.24], [0.97, 4.69, 18.23], [2.35, 0.0, 18.23], [0.0, 4.69, 19.59], [3.32, 0.0, 19.59], [4.98, 7.04, 19.59], [4.98, 2.35, 19.59], [4.29, 8.02, 19.59], [5.67, 6.06, 19.59], [4.29, 1.37, 19.59], [5.67, 3.33, 19.59], [2.29, 18.77, 20.95], [0.94, 4.8, 21.04], [1.1, 0.07, 21.11], [1.66, 5.45, 21.72], [6.53, 0.14, 21.28], [2.37, 6.17, 22.44], [5.83, 0.31, 22.83], [3.85, 5.62, 22.98], [4.55, 2.88, 22.93], [5.22, 7.86, 23.57], [4.08, 4.02, 22.98], [4.92, 1.77, 22.88], [4.96, 6.64, 23.58], [5.55, 9.0, 23.58], [0.43, 0.49, 23.92], [0.88, 18.48, 24.74], [3.18, 10.97, 25.44], [1.83, 14.36, 7.02], [1.46, 14.45, 8.14], [1.13, 14.53, 9.36], [6.59, 14.54, 10.47], [3.69, 9.83, 11.0], [4.73, 16.75, 10.6], [5.07, 12.06, 10.36], [3.88, 17.63, 10.84], [5.46, 15.85, 10.38], [4.66, 10.89, 10.25], [5.55, 13.13, 10.43], [2.43, 10.39, 11.9], [0.52, 14.62, 12.06], [1.7, 9.84, 12.72], [1.46, 14.37, 12.78], [0.97, 9.39, 13.53], [2.35, 14.08, 13.53], [0.0, 9.39, 14.9], [3.32, 14.08, 14.9], [4.98, 11.74, 14.9], [4.98, 16.43, 14.9], [4.29, 12.72, 14.9], [5.67, 10.76, 14.9], [4.29, 15.45, 14.9], [5.67, 17.41, 14.9], [2.35, 14.08, 16.26], [0.97, 9.39, 16.26], [1.66, 14.08, 17.24], [1.66, 9.39, 17.24], [0.97, 14.08, 18.23], [2.35, 9.39, 18.23], [0.0, 14.08, 19.59], [3.32, 9.39, 19.59], [4.98, 16.43, 19.59], [4.98, 11.74, 19.59], [4.29, 17.41, 19.59], [5.67, 15.45, 19.59], [4.29, 10.76, 19.59], [5.67, 12.72, 19.59], [2.31, 9.31, 20.95], [0.96, 14.07, 21.02], [1.29, 9.86, 21.26], [1.35, 13.99, 22.15], [0.24, 10.36, 21.61], [1.74, 13.87, 23.31], [6.52, 10.41, 23.28], [2.9, 14.53, 24.35], [4.94, 12.68, 23.99], [4.05, 16.95, 23.51], [4.34, 13.64, 24.4], [5.58, 11.76, 23.55], [3.27, 16.09, 23.86], [4.77, 17.83, 23.14], [1.29, 10.23, 24.13], [2.24, 10.61, 24.8], [1.34, 17.74, 25.54], [5.32, 14.5, 43.38], [1.31, 0.96, 42.57], [5.68, 16.42, 42.45], [0.9, 17.53, 43.04], [4.21, 17.7, 41.34], [4.13, 1.43, 41.43], [2.11, 16.82, 41.29], [2.01, 14.52, 41.26], [0.95, 17.62, 39.47], [5.41, 16.79, 39.59], [0.93, 1.14, 39.49], [5.3, 14.45, 39.43], [2.01, 14.44, 37.68], [2.09, 16.79, 37.64], [4.28, 1.13, 37.66], [4.27, 17.61, 37.64], [5.38, 14.48, 35.86], [0.98, 1.13, 35.85], [5.39, 16.78, 35.83], [0.9, 17.57, 35.81], [4.22, 17.57, 34.05], [4.3, 1.14, 34.01], [2.07, 16.78, 34.02], [2.06, 14.48, 34.0], [0.95, 17.61, 32.22], [5.4, 16.78, 32.21], [0.96, 1.13, 32.2], [5.33, 14.44, 32.17], [2.03, 14.41, 30.35], [2.14, 16.72, 30.42], [4.26, 1.12, 30.37], [4.3, 17.61, 30.39], [5.39, 14.49, 28.53], [0.84, 1.21, 28.47], [5.46, 16.8, 28.56], [0.97, 17.58, 28.64], [4.35, 17.58, 26.79], [4.65, 0.97, 27.31], [2.19, 16.89, 26.84], [2.09, 14.6, 26.42], [0.9, 8.24, 43.38], [3.53, 13.48, 42.57], [1.25, 10.16, 42.45], [3.11, 11.27, 43.04], [6.42, 11.44, 41.34], [6.34, 13.95, 41.43], [4.32, 10.56, 41.29], [4.22, 8.26, 41.26], [3.17, 11.36, 39.47], [0.98, 10.53, 39.59], [3.14, 13.66, 39.49], [0.88, 8.2, 39.43], [4.22, 8.18, 37.68], [4.3, 10.53, 37.64], [6.49, 13.65, 37.66], [6.49, 11.35, 37.64], [0.95, 8.22, 35.86], [3.19, 13.65, 35.85], [0.96, 10.52, 35.83], [3.12, 11.31, 35.81], [6.44, 11.31, 34.05], [6.51, 13.66, 34.01], [4.28, 10.52, 34.02], [4.27, 8.22, 34.0], [3.17, 11.35, 32.22], [0.98, 10.52, 32.21], [3.18, 13.65, 32.2], [0.9, 8.18, 32.17], [4.21, 8.21, 30.45], [4.29, 10.54, 30.36], [6.48, 13.65, 30.35], [6.46, 11.37, 30.4], [0.88, 8.25, 28.6], [3.13, 13.64, 28.37], [0.9, 10.56, 28.53], [3.06, 11.33, 28.58], [6.32, 11.3, 26.81], [0.21, 13.47, 27.1], [4.2, 10.38, 26.83], [4.3, 8.17, 26.65], [3.11, 1.98, 43.38], [5.74, 7.22, 42.57], [3.47, 3.9, 42.45], [5.33, 5.01, 43.04], [2.0, 5.18, 41.34], [1.92, 7.69, 41.43], [6.54, 4.3, 41.29], [6.43, 2.0, 41.26], [5.38, 5.1, 39.47], [3.2, 4.27, 39.59], [5.36, 7.4, 39.49], [3.09, 1.94, 39.43], [6.44, 1.92, 37.68], [6.51, 4.27, 37.64], [2.07, 7.39, 37.66], [2.06, 5.09, 37.64], [3.17, 1.96, 35.86], [5.4, 7.39, 35.85], [3.18, 4.26, 35.83], [5.33, 5.05, 35.81], [2.01, 5.05, 34.05], [2.09, 7.4, 34.01], [6.49, 4.26, 34.02], [6.49, 1.96, 34.0], [5.38, 5.09, 32.22], [3.19, 4.26, 32.21], [5.39, 7.39, 32.2], [3.12, 1.92, 32.17], [6.42, 1.92, 30.43], [6.54, 4.25, 30.29], [2.05, 7.42, 30.36], [2.06, 5.11, 30.39], [3.11, 1.98, 28.6], [5.31, 7.55, 28.54], [3.21, 4.28, 28.57], [5.31, 5.17, 28.58], [2.02, 5.04, 26.82], [2.42, 7.26, 27.3], [0.14, 3.97, 27.42], [6.46, 2.03, 26.6]], "relaxed_positions_A": [[1.83, 4.97, 7.02], [1.46, 5.06, 8.14], [1.13, 5.14, 9.36], [6.59, 5.15, 10.47], [3.69, 0.44, 11.0], [4.73, 7.36, 10.6], [5.07, 2.67, 10.36], [3.88, 8.24, 10.84], [5.46, 6.46, 10.38], [4.66, 1.5, 10.25], [5.55, 3.74, 10.43], [2.43, 1.0, 11.9], [0.52, 5.23, 12.06], [1.7, 0.45, 12.72], [1.46, 4.98, 12.78], [0.97, 0.0, 13.53], [2.35, 4.69, 13.53], [0.0, 0.0, 14.9], [3.32, 4.69, 14.9], [4.98, 2.35, 14.9], [4.98, 7.04, 14.9], [4.29, 3.33, 14.9], [5.67, 1.37, 14.9], [4.29, 6.06, 14.9], [5.67, 8.02, 14.9], [2.35, 4.69, 16.26], [0.97, 0.0, 16.26], [1.66, 4.69, 17.24], [1.66, 0.0, 17.24], [0.97, 4.69, 18.23], [2.35, 0.0, 18.23], [0.0, 4.69, 19.59], [3.32, 0.0, 19.59], [4.98, 7.04, 19.59], [4.98, 2.35, 19.59], [4.29, 8.02, 19.59], [5.67, 6.06, 19.59], [4.29, 1.37, 19.59], [5.67, 3.33, 19.59], [2.26, 18.81, 20.91], [0.96, 4.71, 21.0], [1.07, 0.11, 21.08], [1.75, 5.2, 21.75], [6.51, 0.18, 21.27], [2.51, 5.73, 22.54], [5.7, 0.29, 22.78], [3.98, 5.58, 23.28], [4.76, 2.94, 23.11], [5.17, 8.06, 23.67], [4.69, 4.12, 23.42], [4.85, 1.8, 22.78], [4.88, 6.87, 23.61], [5.51, 9.19, 23.68], [0.22, 0.37, 23.94], [0.79, 18.39, 24.72], [3.21, 10.99, 25.38], [1.83, 14.36, 7.02], [1.46, 14.45, 8.14], [1.13, 14.53, 9.36], [6.59, 14.54, 10.47], [3.69, 9.83, 11.0], [4.73, 16.75, 10.6], [5.07, 12.06, 10.36], [3.88, 17.63, 10.84], [5.46, 15.85, 10.38], [4.66, 10.89, 10.25], [5.55, 13.13, 10.43], [2.43, 10.39, 11.9], [0.52, 14.62, 12.06], [1.7, 9.84, 12.72], [1.46, 14.37, 12.78], [0.97, 9.39, 13.53], [2.35, 14.08, 13.53], [0.0, 9.39, 14.9], [3.32, 14.08, 14.9], [4.98, 11.74, 14.9], [4.98, 16.43, 14.9], [4.29, 12.72, 14.9], [5.67, 10.76, 14.9], [4.29, 15.45, 14.9], [5.67, 17.41, 14.9], [2.35, 14.08, 16.26], [0.97, 9.39, 16.26], [1.66, 14.08, 17.24], [1.66, 9.39, 17.24], [0.97, 14.08, 18.23], [2.35, 9.39, 18.23], [0.0, 14.08, 19.59], [3.32, 9.39, 19.59], [4.98, 16.43, 19.59], [4.98, 11.74, 19.59], [4.29, 17.41, 19.59], [5.67, 15.45, 19.59], [4.29, 10.76, 19.59], [5.67, 12.72, 19.59], [2.29, 9.28, 20.92], [0.96, 14.06, 20.99], [1.23, 9.77, 21.22], [1.33, 14.0, 22.14], [0.15, 10.22, 21.55], [1.71, 13.89, 23.29], [6.5, 10.53, 23.23], [2.85, 14.54, 24.4], [4.92, 12.77, 23.87], [3.92, 16.96, 23.39], [4.29, 13.67, 24.39], [5.6, 11.94, 23.33], [3.22, 16.08, 23.82], [4.55, 17.86, 22.88], [1.34, 10.46, 23.95], [2.26, 10.73, 24.7], [1.39, 17.69, 25.46], [5.32, 14.52, 43.38], [1.3, 0.97, 42.57], [5.67, 16.43, 42.46], [0.89, 17.54, 43.05], [4.2, 17.72, 41.35], [4.12, 1.45, 41.44], [2.1, 16.83, 41.3], [2.0, 14.53, 41.26], [0.94, 17.63, 39.47], [5.4, 16.8, 39.59], [0.92, 1.15, 39.49], [5.29, 14.47, 39.43], [2.0, 14.46, 37.68], [2.08, 16.8, 37.65], [4.27, 1.14, 37.66], [4.26, 17.62, 37.64], [5.37, 14.49, 35.86], [0.97, 1.15, 35.85], [5.38, 16.79, 35.84], [0.89, 17.58, 35.81], [4.21, 17.59, 34.05], [4.29, 1.15, 34.01], [2.06, 16.79, 34.02], [2.05, 14.49, 34.0], [0.94, 17.62, 32.22], [5.39, 16.79, 32.21], [0.95, 1.14, 32.2], [5.32, 14.45, 32.18], [2.01, 14.43, 30.36], [2.12, 16.76, 30.42], [4.26, 1.14, 30.38], [4.29, 17.62, 30.37], [5.39, 14.52, 28.53], [0.85, 1.26, 28.44], [5.44, 16.83, 28.56], [0.95, 17.61, 28.61], [4.35, 17.59, 26.76], [4.67, 1.02, 27.26], [2.19, 16.92, 26.85], [2.07, 14.61, 26.43], [0.89, 8.26, 43.38], [3.52, 13.49, 42.57], [1.24, 10.18, 42.46], [3.1, 11.28, 43.05], [6.41, 11.46, 41.35], [6.33, 13.96, 41.44], [4.31, 10.57, 41.3], [4.21, 8.27, 41.26], [3.16, 11.37, 39.47], [0.97, 10.54, 39.59], [3.13, 13.67, 39.49], [0.87, 8.21, 39.43], [4.21, 8.2, 37.68], [4.29, 10.54, 37.65], [6.48, 13.66, 37.66], [6.48, 11.36, 37.64], [0.94, 8.23, 35.86], [3.18, 13.66, 35.85], [0.95, 10.53, 35.84], [3.11, 11.32, 35.81], [6.43, 11.33, 34.05], [6.5, 13.67, 34.01], [4.27, 10.53, 34.02], [4.26, 8.23, 34.0], [3.16, 11.36, 32.22], [0.97, 10.53, 32.21], [3.17, 13.66, 32.2], [0.89, 8.2, 32.18], [4.2, 8.21, 30.44], [4.27, 10.55, 30.37], [6.47, 13.66, 30.37], [6.45, 11.37, 30.38], [0.88, 8.26, 28.59], [3.19, 13.64, 28.5], [0.89, 10.56, 28.52], [3.05, 11.33, 28.56], [6.33, 11.3, 26.75], [0.17, 13.49, 27.07], [4.2, 10.39, 26.81], [4.31, 8.19, 26.63], [3.1, 2.0, 43.38], [5.73, 7.23, 42.57], [3.46, 3.92, 42.46], [5.32, 5.02, 43.05], [1.99, 5.2, 41.35], [1.91, 7.71, 41.44], [6.52, 4.31, 41.3], [6.42, 2.01, 41.26], [5.37, 5.11, 39.47], [3.19, 4.28, 39.59], [5.35, 7.41, 39.49], [3.08, 1.95, 39.43], [6.43, 1.94, 37.68], [6.5, 4.28, 37.65], [2.06, 7.4, 37.66], [2.05, 5.1, 37.64], [3.16, 1.97, 35.86], [5.39, 7.41, 35.85], [3.17, 4.27, 35.84], [5.32, 5.07, 35.81], [2.0, 5.07, 34.05], [2.08, 7.41, 34.01], [6.48, 4.27, 34.02], [6.48, 1.97, 34.0], [5.37, 5.1, 32.22], [3.18, 4.28, 32.21], [5.38, 7.4, 32.2], [3.11, 1.94, 32.18], [6.42, 1.93, 30.42], [6.53, 4.28, 30.31], [2.04, 7.44, 30.37], [2.07, 5.12, 30.37], [3.13, 2.0, 28.59], [5.31, 7.54, 28.54], [3.22, 4.29, 28.57], [5.32, 5.18, 28.55], [2.05, 5.04, 26.78], [2.42, 7.27, 27.26], [0.19, 3.96, 27.45], [6.49, 2.05, 26.54]], "largest_force_eV_per_A": 0.079}, "notes_on_the_results": {"warnings": ["The slab of SiC₂N₄ carries a field, by which its levels are put 0.23 eV higher at the interface than in its middle. The values are less sure for that.", "Alone, the slab of SiC₂N₄ has states deep in its gap, as a face that isn't fully reconstructed does. Its bare levels, the dipole and the work may therefore be far from a real surface's, and so may the line-up where the crystals hardly bond.", "In the slab of CuAlS₂, the elements' potentials have shifted from the bulk's by amounts that differ by 0.31 eV, and their mean places its edges.", "The joined cell has rearranged, moving an atom of N in SiC₂N₄ by 2.9 Å, and another search could end elsewhere.", "Alone, the slab of SiC₂N₄ has rearranged, moving an atom of N by 4.0 Å. Its bare levels are that slab's, and the work is measured against it.", "In the joined cell, through much of the slab of SiC₂N₄, some distances between neighbours have changed by about 0.9 Å beyond any strain, so it may no longer have the structure that is named."]}, "run_times": ["structure search with the learned potential PET-MAD and D3 (232 atoms): 832 s on 16 vCPUs (AMD EPYC).", "r²SCAN+rVV10 potentials and edges of a bulk crystal in our DFT code, 2 runs (8 to 14 atoms): 5 to 6 s each on 16 vCPUs (AMD EPYC).", "HSE06 band edges of a bulk crystal in our DFT code, 2 runs (8 to 14 atoms): 7 to 15 s each on 16 vCPUs (AMD EPYC).", "r²SCAN+rVV10 relaxation of a slab in our DFT code, 3 runs (112 to 232 atoms): 238 to 2,912 s each on 16 vCPUs (Intel Xeon).", "r²SCAN+rVV10 single point of a slab in our DFT code, 3 runs (112 to 232 atoms): 108 to 446 s each on 16 vCPUs (Intel Xeon)."]}